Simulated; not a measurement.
{"series": "Diffusion of N as an interstitial along grain boundaries of NiSi2 (fluorite)", "what_changes": "the boundary", "about": "These values are gathered from the members' own records, and the series may have further members that aren't given here. A pair of members is compared in the methods that have both. The methods disagree on it if two put it in opposite orders, each by more than any stated margin, and it's otherwise too close to tell if one is within that margin. Signs are counted likewise. A percentage is null where the mean size is within the margin. Agreement between methods doesn't show that they're right.", "quantities": [{"quantity": "migration barrier in the easiest direction, in eV", "methods_and_checks": ["r²SCAN forms and saddles in the DFT code, from a learned potential's search, with the other methods as single points on those structures, scaled to their own lattices. They're at 0 K, with one defect in a small periodic cell. Each migration barrier counts from the lowest state in its own cell, so a boundary that binds the mover can have a higher one than the crystal and still carry more. A migration barrier leaves out the cost of forming the defect. Antisites weren't sought beside a guest, while one of the host's own defects stands for any small group that was found with that atom less or more. Too few measurements could be compared to pass or fail our migration barriers in conducting compounds. The mean error of r²SCAN was 1.56 eV for 3 loosely measured activation energies of guests in films of TiN (205% of their size, with all of ours too high). Such measurements disagree widely, and a film may have open gaps between its grains. "], "members": [{"member": "Σ3 (111)[1-10] symmetric tilt boundary", "note": "For N as an interstitial, at the boundary: its lowest form also has Si of the clean cell over 0.7 Å from any site, as when the guest pushes an atom aside or takes its place. Its routes don't pass that form, so its barriers assume equilibrium between the forms, and leaving it may take more.", "r²SCAN": 1.11, "PBEsol": 1.05, "RPBE": 1.0}, {"member": "Σ11 (113)[1-10] symmetric tilt boundary", "note": "For N as an interstitial, at the boundary: its lowest form also has Si of the clean cell over 0.7 Å from any site, as when the guest pushes an atom aside or takes its place. Its routes don't pass that form, so its barriers assume equilibrium between the forms, and leaving it may take more.", "r²SCAN": 1.75, "PBEsol": 1.58, "RPBE": 1.43}, {"member": "Σ5 (310)[001] symmetric tilt boundary", "r²SCAN": 1.73, "PBEsol": 1.4, "RPBE": 1.52}, {"member": "Σ5 (210)[001] symmetric tilt boundary", "r²SCAN": 2.23, "PBEsol": 1.88, "RPBE": 1.79}], "agreement": {"margin": 0.05, "all methods": {"on_each_member's_sign": {"agree": 4, "disagree": 0}, "on_each_pair's_order": {"agree": 5, "disagree": 1}}, "PBEsol against r²SCAN": {"on_each_member's_sign": {"agree": 4, "disagree": 0}, "on_each_pair's_order": {"agree": 5, "disagree": 0, "too_close_to_tell": 1}, "mean_difference": -0.228, "mean_absolute_difference_as_percent_of_the_mean_size": 13.3, "mean_absolute_difference_in_changes_between_members_as_percent_of_their_mean_size": 30.5}, "RPBE against r²SCAN": {"on_each_member's_sign": {"agree": 4, "disagree": 0}, "on_each_pair's_order": {"agree": 5, "disagree": 0, "too_close_to_tell": 1}, "mean_difference": -0.27, "mean_absolute_difference_as_percent_of_the_mean_size": 15.8, "mean_absolute_difference_in_changes_between_members_as_percent_of_their_mean_size": 32.5}}}, {"quantity": "segregation energy of the lowest state, in eV (negative where it's bound)", "methods_and_checks": ["r²SCAN forms and saddles in the DFT code, from a learned potential's search, with the other methods as single points on those structures, scaled to their own lattices. They're at 0 K, with one defect in a small periodic cell. Each migration barrier counts from the lowest state in its own cell, so a boundary that binds the mover can have a higher one than the crystal and still carry more. A migration barrier leaves out the cost of forming the defect. Antisites weren't sought beside a guest, while one of the host's own defects stands for any small group that was found with that atom less or more. Too few measurements could be compared to pass or fail our migration barriers in conducting compounds. The mean error of r²SCAN was 1.56 eV for 3 loosely measured activation energies of guests in films of TiN (205% of their size, with all of ours too high). Such measurements disagree widely, and a film may have open gaps between its grains. "], "members": [{"member": "Σ3 (111)[1-10] symmetric tilt boundary", "note": "For N as an interstitial, at the boundary: its lowest form also has Si of the clean cell over 0.7 Å from any site, as when the guest pushes an atom aside or takes its place. Its routes don't pass that form, so its barriers assume equilibrium between the forms, and leaving it may take more.", "r²SCAN": -1.02, "PBEsol": -1.23, "RPBE": -0.98}, {"member": "Σ11 (113)[1-10] symmetric tilt boundary", "note": "For N as an interstitial, at the boundary: its lowest form also has Si of the clean cell over 0.7 Å from any site, as when the guest pushes an atom aside or takes its place. Its routes don't pass that form, so its barriers assume equilibrium between the forms, and leaving it may take more.", "r²SCAN": -1.83, "PBEsol": -1.7, "RPBE": -1.65}, {"member": "Σ5 (310)[001] symmetric tilt boundary", "r²SCAN": -1.96, "PBEsol": -1.76, "RPBE": -1.78}, {"member": "Σ5 (210)[001] symmetric tilt boundary", "r²SCAN": -2.69, "PBEsol": -2.45, "RPBE": -2.27}], "agreement": {"margin": 0.05, "all methods": {"on_each_member's_sign": {"agree": 4, "disagree": 0}, "on_each_pair's_order": {"agree": 6, "disagree": 0}}, "PBEsol against r²SCAN": {"on_each_member's_sign": {"agree": 4, "disagree": 0}, "on_each_pair's_order": {"agree": 6, "disagree": 0}, "mean_difference": 0.09, "mean_absolute_difference_as_percent_of_the_mean_size": 10.4, "mean_absolute_difference_in_changes_between_members_as_percent_of_their_mean_size": 27.6}, "RPBE against r²SCAN": {"on_each_member's_sign": {"agree": 4, "disagree": 0}, "on_each_pair's_order": {"agree": 6, "disagree": 0}, "mean_difference": 0.205, "mean_absolute_difference_as_percent_of_the_mean_size": 10.9, "mean_absolute_difference_in_changes_between_members_as_percent_of_their_mean_size": 22.2}}}, {"quantity": "migration barrier in the easiest direction less the perfect crystal's, in eV", "methods_and_checks": ["r²SCAN forms and saddles in the DFT code, from a learned potential's search, with the other methods as single points on those structures, scaled to their own lattices. They're at 0 K, with one defect in a small periodic cell. Each migration barrier counts from the lowest state in its own cell, so a boundary that binds the mover can have a higher one than the crystal and still carry more. A migration barrier leaves out the cost of forming the defect. Antisites weren't sought beside a guest, while one of the host's own defects stands for any small group that was found with that atom less or more. Too few measurements could be compared to pass or fail our migration barriers in conducting compounds. The mean error of r²SCAN was 1.56 eV for 3 loosely measured activation energies of guests in films of TiN (205% of their size, with all of ours too high). Such measurements disagree widely, and a film may have open gaps between its grains. "], "members": [{"member": "Σ3 (111)[1-10] symmetric tilt boundary", "note": "For N as an interstitial, at the boundary: its lowest form also has Si of the clean cell over 0.7 Å from any site, as when the guest pushes an atom aside or takes its place. Its routes don't pass that form, so its barriers assume equilibrium between the forms, and leaving it may take more.", "r²SCAN": 0.7, "PBEsol": 0.7, "RPBE": 0.68}, {"member": "Σ11 (113)[1-10] symmetric tilt boundary", "note": "For N as an interstitial, at the boundary: its lowest form also has Si of the clean cell over 0.7 Å from any site, as when the guest pushes an atom aside or takes its place. Its routes don't pass that form, so its barriers assume equilibrium between the forms, and leaving it may take more.", "r²SCAN": 1.34, "PBEsol": 1.23, "RPBE": 1.1}, {"member": "Σ5 (310)[001] symmetric tilt boundary", "r²SCAN": 1.32, "PBEsol": 1.05, "RPBE": 1.2}, {"member": "Σ5 (210)[001] symmetric tilt boundary", "r²SCAN": 1.81, "PBEsol": 1.52, "RPBE": 1.46}], "agreement": {"margin": 0.05, "all methods": {"on_each_member's_sign": {"agree": 4, "disagree": 0}, "on_each_pair's_order": {"agree": 5, "disagree": 1}}, "PBEsol against r²SCAN": {"on_each_member's_sign": {"agree": 4, "disagree": 0}, "on_each_pair's_order": {"agree": 5, "disagree": 0, "too_close_to_tell": 1}, "mean_difference": -0.168, "mean_absolute_difference_as_percent_of_the_mean_size": 13.0, "mean_absolute_difference_in_changes_between_members_as_percent_of_their_mean_size": 30.7}, "RPBE against r²SCAN": {"on_each_member's_sign": {"agree": 4, "disagree": 0}, "on_each_pair's_order": {"agree": 5, "disagree": 0, "too_close_to_tell": 1}, "mean_difference": -0.183, "mean_absolute_difference_as_percent_of_the_mean_size": 14.1, "mean_absolute_difference_in_changes_between_members_as_percent_of_their_mean_size": 33.1}}}, {"quantity": "activation energy of that mover's dilute flux in the easiest direction less the perfect crystal's, in eV (with the segregation energy counted)", "methods_and_checks": ["r²SCAN forms and saddles in the DFT code, from a learned potential's search, with the other methods as single points on those structures, scaled to their own lattices. They're at 0 K, with one defect in a small periodic cell. Each migration barrier counts from the lowest state in its own cell, so a boundary that binds the mover can have a higher one than the crystal and still carry more. A migration barrier leaves out the cost of forming the defect. Antisites weren't sought beside a guest, while one of the host's own defects stands for any small group that was found with that atom less or more. Too few measurements could be compared to pass or fail our migration barriers in conducting compounds. The mean error of r²SCAN was 1.56 eV for 3 loosely measured activation energies of guests in films of TiN (205% of their size, with all of ours too high). Such measurements disagree widely, and a film may have open gaps between its grains. "], "members": [{"member": "Σ3 (111)[1-10] symmetric tilt boundary", "note": "For N as an interstitial, at the boundary: its lowest form also has Si of the clean cell over 0.7 Å from any site, as when the guest pushes an atom aside or takes its place. Its routes don't pass that form, so its barriers assume equilibrium between the forms, and leaving it may take more.", "r²SCAN": -0.32, "PBEsol": -0.53, "RPBE": -0.3}, {"member": "Σ11 (113)[1-10] symmetric tilt boundary", "note": "For N as an interstitial, at the boundary: its lowest form also has Si of the clean cell over 0.7 Å from any site, as when the guest pushes an atom aside or takes its place. Its routes don't pass that form, so its barriers assume equilibrium between the forms, and leaving it may take more.", "r²SCAN": -0.49, "PBEsol": -0.47, "RPBE": -0.55}, {"member": "Σ5 (310)[001] symmetric tilt boundary", "r²SCAN": -0.65, "PBEsol": -0.72, "RPBE": -0.59}, {"member": "Σ5 (210)[001] symmetric tilt boundary", "r²SCAN": -0.88, "PBEsol": -0.92, "RPBE": -0.8}], "agreement": {"margin": 0.05, "all methods": {"on_each_member's_sign": {"agree": 4, "disagree": 0}, "on_each_pair's_order": {"agree": 4, "disagree": 1, "too_close_to_tell": 1}}, "PBEsol against r²SCAN": {"on_each_member's_sign": {"agree": 4, "disagree": 0}, "on_each_pair's_order": {"agree": 5, "disagree": 1}, "mean_difference": -0.075, "mean_absolute_difference_as_percent_of_the_mean_size": 14.5, "mean_absolute_difference_in_changes_between_members_as_percent_of_their_mean_size": 39.1}, "RPBE against r²SCAN": {"on_each_member's_sign": {"agree": 4, "disagree": 0}, "on_each_pair's_order": {"agree": 5, "disagree": 0, "too_close_to_tell": 1}, "mean_difference": 0.025, "mean_absolute_difference_as_percent_of_the_mean_size": 9.4, "mean_absolute_difference_in_changes_between_members_as_percent_of_their_mean_size": 25.0}}}]}